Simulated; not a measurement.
{"material": "Pnma Sr₂Ge(010) on F-43m CdTe(111)B", "family": "junctions of semiconductors and insulators", "design": {"substrate": "CdTe", "film": "Sr2Ge", "fit": 1}, "method": "One abrupt interface between two stoichiometric slabs in vacuum, at 0 K, with the film strained to the substrate. Indices are on the axes of each space group's standard setting. Each crystal was relaxed beforehand in r²SCAN+rVV10 in VASP. The learned potential PET-MAD ranked its faces and endings, and with D3 chose the arrangement, and but for magnetic metals and some other magnets set the film's thinning and inner displacements and each slab's far face, which DFT holds as they are. r²SCAN+rVV10 in our DFT code (PAW, 480 eV, dipole correction) relaxed up to 6 Å on each side of the interface, and the same atoms of each slab alone, for up to three pairs of endings. The values are those of the pair with the highest work of separation less the cost of its two cuts, which is the potential's less what the bare slabs gain in DFT. Band edges are those of the unstrained bulk crystals in HSE06, plus any spin–orbit shift from r²SCAN in VASP, lined up by the atoms' potentials in each slab's middle, and followed to the interface along any field there.", "check_against_measurements": {"summary": "The valence offsets were compared with published measurements on 103 pairs, whatever face was measured, and the conduction offsets on 40, many of them derived from measured gaps. They were 0.91 and 0.93 eV off (root mean square). Half of the valence offsets were within 0.38 eV, but 19 missed by over 1 eV, and the worst by 3.9 eV. Sorted afterwards, those with a face that is said to be made neutral by a partly filled plane, or with a warning of a field, did no better than predicting no change, and those with a gap of over 6 eV were about 1.2 eV off. The work and the dipole are unchecked. About a fifth of the library was added after this comparison: most of its magnets, ordered alloys and semimetals, every crystal of over 24 atoms, and those with Pr, Nd or a noble gas.", "properties": {"valence offset": {"bar": "missed, with a mean error in a change of 0.92 eV, against a bar of 0.35 and 1.76 for predicting no change", "least_change_taken_as_resolved": "0.95 eV"}, "conduction offset": {"bar": "missed, with a mean error in a change of 0.70 eV, against a bar of 0.35 and 1.42 for predicting no change", "least_change_taken_as_resolved": "0.95 eV"}}}, "known_limit": "Our DFT code often warns that a k-mesh, which is shifted off Γ, lacks the crystal's symmetry. For 107 bulk crystals with that warning, the HSE06 gaps were within 0.1 eV of VASP's. Its effect on the slabs is untested.", "warnings": ["Nothing tests how far the two crystals would react in time, or whether this interface could be grown. Other faces, endings or oxygen contents can give very different values."], "caution": "Some of these results are doubtful; see the notes after them.", "substrate": {"formula": "CdTe", "space_group": "F-43m", "lattice_lengths_A": [6.527, 6.527, 6.527], "face": "(111)B", "cells_in_the_ending": 4, "outer_planes_before_relaxing": "Te₃, Cd₄ at 0.9 Å", "on_the_relaxed_bare_face": "each element's outermost atom lies at a depth of 0.0 Å for Te and 1.2 Å for Cd", "hse06_gap_eV": 1.29, "r2scan_rvv10_gap_without_spin_orbit_coupling_eV": 1.17, "spin_orbit_coupling_included": true, "bare_ionisation_energy_eV": 5.97, "bare_electron_affinity_eV": 4.68}, "film": {"formula": "Sr2Ge", "space_group": "Pnma", "lattice_lengths_A": [8.11, 5.14, 9.569], "face": "(010)", "cells_in_the_ending": 1, "outer_planes_before_relaxing": "Sr₄Ge₂, Sr₄Ge₂ at 2.6 Å", "on_the_relaxed_bare_face": "each element's outermost atom lies at a depth of 0.0 Å for Sr and 0.6 Å for Ge", "note": "The lattice lengths are the unstrained crystal's, and the bare levels the strained film's.", "hse06_gap_eV": 0.78, "r2scan_rvv10_gap_without_spin_orbit_coupling_eV": 0.64, "spin_orbit_coupling_included": true, "bare_ionisation_energy_eV": 3.14, "bare_electron_affinity_eV": 2.35}, "fit": "2 cells of Sr₂Ge(010) on 8 of CdTe(111)B, with [001] along [10-1], in 147.6 Å² and 204 atoms; the film is strained by −1.4% and −3.5% in the plane and +2.0% along its normal", "values": {"valence_offset_eV": 0.35, "conduction_offset_eV": -0.16, "work_of_separation_J_per_m2": 1.27, "shortest_distance_across_A": 2.67, "interface_dipole_eV": -2.49, "alignment": "straddling (type I), with the lower conduction edge in Sr₂Ge and the higher valence edge in Sr₂Ge"}, "standard_errors": {"work_of_separation_J_per_m2": 0.08, "valence_offset_eV": 0.62, "conduction_offset_eV": 0.62, "interface_dipole_eV": 0.72, "shortest_distance_across_A": 0.09}, "definitions": {"valence_offset_eV": "The film's valence edge less the substrate's.", "conduction_offset_eV": "The film's conduction edge less the substrate's.", "work_of_separation_J_per_m2": "The energy to part the interface into two relaxed slabs, with the film still strained.", "shortest_distance_across_A": "The shortest distance between an atom of the substrate and one of the film.", "interface_dipole_eV": "How far joining raises the film's levels against the substrate's, from where a common vacuum level puts them.", "standard_errors": "Rough allowances for tied endings, a field in a slab, charge in r²SCAN's bands or a semimetal's gap on the k-mesh. They aren't statistical, and leave out the method's own error."}, "search": ["the learned potential PET-MAD, with D3's dispersion, relaxed 32 placings of 2 pairs of endings, and has a work of separation of 1.31 J/m² for this one", "CdTe(111)B is made neutral by a partly filled outer plane, and ends, before relaxing and in 4 cells of its face, in Te₃, Cd₄ at 0.9 Å", "Sr₂Ge ends, before relaxing and in one cell of its face, in Sr₄Ge₂, Sr₄Ge₂ at 2.6 Å"], "other_endings": ["in the same DFT with CdTe ending in Cd, Te₄ at 2.8 Å, which ranks 0.03 J/m² behind: valence offset +1.58 eV, conduction offset +1.07 eV, dipole −1.05 eV and work of separation 1.10 J/m², with a bare ionisation energy of 5.76 eV for CdTe and Ge–Cd nearest across (its joined cell's furthest atom, of Cd, moved 3.50 Å; less sure, for charge in r²SCAN's own bands, a rearranged joined cell and a rearranged bare slab)", "another pair of endings ties with the first, in this ranking or in the potential's alone, so its values could have come first"], "bonding": "shortest distance across 2.67 Å (Ge–Cd, the film's atom first); contacts within 1.17 times their covalent radii and 0.7 Å of both atoms' shortest: Ge–Cd 2.0 per nm² at 2.67–2.77 Å, Ge–Te 2.0 per nm² at 2.69–2.71 Å, Sr–Te 7.5 per nm² at 3.15–3.47 Å, Sr–Cd 5.4 per nm² at 3.23–3.78 Å", "structure": {"cell_A": [[9.23, 0.0, 0.0], [0.0, 15.988, 0.0], [0.0, 0.0, 60.48]], "symbols": "Te Cd Cd Cd Cd Te Te Te Te Cd Cd Cd Cd Te Te Te Te Cd Cd Cd Cd Te Te Te Te Cd Cd Cd Cd Te Te Te Te Cd Cd Cd Cd Te Te Te Te Cd Cd Cd Cd Te Te Te Te Cd Cd Cd Cd Te Te Te Te Cd Cd Cd Cd Te Te Te Te Cd Cd Cd Cd Te Te Te Te Cd Cd Cd Cd Te Te Te Te Cd Cd Cd Cd Te Te Te Te Cd Cd Cd Cd Te Te Te Sr Sr Sr Sr Ge Ge Sr Sr Sr Sr Ge Ge Sr Sr Sr Sr Ge Ge Sr Sr Sr Sr Ge Ge Sr Sr Sr Sr Ge Ge Sr Sr Sr Sr Ge Ge Sr Sr Sr Sr Ge Ge Sr Sr Sr Sr Ge Ge Sr Sr Sr Sr Ge Ge Sr Sr Sr Sr Ge Ge Sr Sr Sr Sr Ge Ge Sr Sr Sr Sr Ge Ge Sr Sr Sr Sr Ge Ge Sr Sr Sr Sr Ge Ge Sr Sr Sr Sr Ge Ge Sr Sr Sr Sr Ge Ge Sr Sr Sr Sr Ge Ge Sr Sr Sr Sr Ge Ge", "substrate_atoms": 96, "positions_from_the_learned_potential_A": [[2.31, 4.0, 7.65], [2.31, 1.56, 9.34], [4.42, 5.21, 9.34], [6.93, 1.34, 10.45], [0.21, 5.22, 9.35], [4.59, 2.68, 10.66], [6.93, 6.67, 10.0], [0.03, 2.68, 10.66], [2.31, 6.64, 10.66], [4.62, 2.66, 13.43], [6.92, 6.66, 13.43], [0.0, 2.66, 13.43], [2.31, 6.66, 13.43], [6.92, 4.0, 14.37], [0.0, 7.99, 14.37], [2.31, 4.0, 14.37], [0.0, 0.0, 14.37], [6.92, 4.0, 17.2], [0.0, 7.99, 17.2], [2.31, 4.0, 17.2], [0.0, 0.0, 17.2], [0.0, 5.33, 18.14], [6.92, 1.33, 18.14], [4.62, 5.33, 18.14], [2.31, 1.33, 18.14], [0.0, 5.33, 20.97], [6.92, 1.33, 20.97], [4.62, 5.33, 20.97], [2.31, 1.33, 20.97], [2.31, 6.66, 21.91], [0.0, 2.66, 21.91], [6.92, 6.66, 21.91], [4.62, 2.66, 21.91], [2.39, 6.69, 24.79], [0.09, 2.63, 24.71], [6.93, 6.79, 24.7], [4.53, 2.67, 24.7], [4.69, 8.04, 25.89], [2.3, 3.98, 25.81], [0.03, 7.94, 25.79], [6.93, 4.01, 25.37], [0.44, 0.17, 28.54], [2.42, 3.42, 28.59], [4.1, 0.21, 28.38], [6.8, 3.9, 28.08], [4.62, 5.4, 29.1], [6.81, 1.21, 29.1], [9.18, 4.99, 29.29], [6.93, 11.99, 7.65], [6.93, 9.55, 9.34], [9.04, 13.21, 9.34], [2.32, 9.34, 10.45], [4.82, 13.21, 9.35], [9.21, 10.67, 10.66], [2.31, 14.66, 10.0], [4.65, 10.68, 10.66], [6.93, 14.64, 10.66], [0.0, 10.66, 13.43], [2.31, 14.66, 13.43], [4.62, 10.66, 13.43], [6.92, 14.66, 13.43], [2.31, 11.99, 14.37], [4.62, -0.0, 14.37], [6.92, 11.99, 14.37], [4.62, 7.99, 14.37], [2.31, 11.99, 17.2], [4.62, -0.0, 17.2], [6.92, 11.99, 17.2], [4.62, 7.99, 17.2], [4.62, 13.32, 18.14], [2.31, 9.33, 18.14], [0.0, 13.32, 18.14], [6.92, 9.33, 18.14], [4.62, 13.32, 20.97], [2.31, 9.33, 20.97], [0.0, 13.32, 20.97], [6.92, 9.33, 20.97], [6.92, 14.66, 21.91], [4.62, 10.66, 21.91], [2.31, 14.66, 21.91], [9.23, 10.66, 21.91], [6.93, 14.71, 24.74], [4.63, 10.58, 24.7], [2.29, 14.64, 24.69], [9.17, 10.52, 24.7], [0.04, 0.0, 25.76], [6.92, 12.0, 25.56], [4.56, 0.01, 25.65], [2.26, 11.94, 25.52], [5.55, 8.9, 28.58], [6.6, 11.51, 28.3], [8.38, 7.89, 28.58], [2.08, 11.85, 28.25], [8.93, 13.26, 29.22], [2.16, 9.2, 29.3], [4.45, 13.33, 29.1], [4.79, 3.15, 52.07], [5.91, 7.15, 52.07], [8.8, 2.24, 52.83], [1.89, 6.24, 52.83], [2.37, 1.25, 52.24], [8.33, 5.25, 52.23], [1.36, 3.45, 49.84], [0.11, 15.44, 49.82], [6.91, 4.53, 49.66], [3.78, 0.53, 49.66], [3.87, 5.38, 49.89], [6.82, 1.39, 49.88], [4.7, 3.19, 47.13], [5.99, 7.19, 47.12], [8.4, 2.08, 47.12], [2.3, 6.06, 47.12], [2.16, 1.27, 47.12], [8.54, 5.27, 47.12], [1.39, 3.44, 44.5], [0.1, 15.43, 44.5], [6.92, 4.55, 44.5], [3.79, 0.57, 44.5], [3.93, 5.36, 44.5], [6.78, 1.35, 44.5], [4.7, 3.19, 41.88], [5.99, 7.19, 41.88], [8.4, 2.08, 41.88], [2.3, 6.06, 41.88], [2.16, 1.27, 41.88], [8.54, 5.27, 41.88], [1.39, 3.44, 39.26], [0.1, 15.43, 39.26], [6.92, 4.55, 39.26], [3.79, 0.57, 39.26], [3.93, 5.36, 39.26], [6.78, 1.35, 39.26], [4.7, 3.19, 36.64], [5.99, 7.19, 36.64], [8.4, 2.08, 36.64], [2.3, 6.06, 36.64], [2.16, 1.27, 36.64], [8.54, 5.27, 36.64], [1.29, 3.67, 34.25], [0.03, 15.37, 34.27], [6.85, 4.48, 34.12], [3.76, 0.68, 34.0], [3.89, 5.27, 33.91], [6.81, 1.34, 33.93], [4.9, 3.06, 31.32], [6.27, 7.05, 31.43], [8.85, 2.13, 31.32], [2.29, 6.34, 31.12], [2.4, 1.23, 30.12], [8.69, 5.14, 31.94], [4.79, 11.14, 52.07], [5.91, 15.14, 52.07], [8.8, 10.24, 52.83], [1.89, 14.24, 52.83], [2.37, 9.24, 52.24], [8.33, 13.24, 52.23], [1.36, 11.45, 49.84], [0.11, 7.45, 49.82], [6.91, 12.52, 49.66], [3.78, 8.52, 49.66], [3.87, 13.38, 49.89], [6.82, 9.38, 49.88], [4.7, 11.18, 47.13], [5.99, 15.19, 47.12], [8.4, 10.08, 47.12], [2.3, 14.05, 47.12], [2.16, 9.26, 47.12], [8.54, 13.27, 47.12], [1.39, 11.43, 44.5], [0.1, 7.43, 44.5], [6.92, 12.54, 44.5], [3.79, 8.56, 44.5], [3.93, 13.36, 44.5], [6.78, 9.35, 44.5], [4.7, 11.18, 41.88], [5.99, 15.19, 41.88], [8.4, 10.08, 41.88], [2.3, 14.05, 41.88], [2.16, 9.26, 41.88], [8.54, 13.27, 41.88], [1.39, 11.43, 39.26], [0.1, 7.43, 39.26], [6.92, 12.54, 39.26], [3.79, 8.56, 39.26], [3.93, 13.36, 39.26], [6.78, 9.35, 39.26], [4.7, 11.18, 36.64], [5.99, 15.19, 36.64], [8.4, 10.08, 36.64], [2.3, 14.05, 36.64], [2.16, 9.26, 36.64], [8.54, 13.27, 36.64], [1.35, 11.53, 34.02], [0.15, 7.57, 34.0], [6.79, 12.47, 34.08], [3.89, 8.42, 34.11], [3.86, 13.53, 33.9], [6.81, 9.37, 33.86], [4.64, 10.99, 31.4], [6.08, 15.07, 31.5], [8.51, 10.26, 30.96], [2.22, 14.23, 31.2], [2.08, 9.36, 31.97], [8.6, 13.31, 31.91]], "relaxed_positions_A": [[2.31, 4.0, 7.65], [2.31, 1.56, 9.34], [4.42, 5.21, 9.34], [6.93, 1.34, 10.45], [0.21, 5.22, 9.35], [4.59, 2.68, 10.66], [6.93, 6.67, 10.0], [0.03, 2.68, 10.66], [2.31, 6.64, 10.66], [4.62, 2.66, 13.43], [6.92, 6.66, 13.43], [0.0, 2.66, 13.43], [2.31, 6.66, 13.43], [6.92, 4.0, 14.37], [0.0, 7.99, 14.37], [2.31, 4.0, 14.37], [0.0, 0.0, 14.37], [6.92, 4.0, 17.2], [0.0, 7.99, 17.2], [2.31, 4.0, 17.2], [0.0, 0.0, 17.2], [0.0, 5.33, 18.14], [6.92, 1.33, 18.14], [4.62, 5.33, 18.14], [2.31, 1.33, 18.14], [0.0, 5.33, 20.97], [6.92, 1.33, 20.97], [4.62, 5.33, 20.97], [2.31, 1.33, 20.97], [2.31, 6.66, 21.91], [0.0, 2.66, 21.91], [6.92, 6.66, 21.91], [4.62, 2.66, 21.91], [2.4, 6.72, 24.8], [0.09, 2.65, 24.72], [6.9, 6.83, 24.73], [4.51, 2.69, 24.72], [4.67, 8.05, 25.94], [2.29, 4.0, 25.82], [0.03, 7.94, 25.78], [6.92, 4.02, 25.37], [0.6, 0.17, 28.57], [2.42, 3.37, 28.64], [4.06, 0.23, 28.44], [6.82, 3.89, 28.09], [4.61, 5.37, 29.04], [6.83, 1.19, 29.03], [9.18, 4.97, 29.29], [6.93, 11.99, 7.65], [6.93, 9.55, 9.34], [9.04, 13.21, 9.34], [2.32, 9.34, 10.45], [4.82, 13.21, 9.35], [9.21, 10.67, 10.66], [2.31, 14.66, 10.0], [4.65, 10.68, 10.66], [6.93, 14.64, 10.66], [0.0, 10.66, 13.43], [2.31, 14.66, 13.43], [4.62, 10.66, 13.43], [6.92, 14.66, 13.43], [2.31, 11.99, 14.37], [4.62, 0.0, 14.37], [6.92, 11.99, 14.37], [4.62, 7.99, 14.37], [2.31, 11.99, 17.2], [4.62, 0.0, 17.2], [6.92, 11.99, 17.2], [4.62, 7.99, 17.2], [4.62, 13.32, 18.14], [2.31, 9.33, 18.14], [0.0, 13.32, 18.14], [6.92, 9.33, 18.14], [4.62, 13.32, 20.97], [2.31, 9.33, 20.97], [0.0, 13.32, 20.97], [6.92, 9.33, 20.97], [6.92, 14.66, 21.91], [4.62, 10.66, 21.91], [2.31, 14.66, 21.91], [9.23, 10.66, 21.91], [6.92, 14.72, 24.77], [4.64, 10.57, 24.73], [2.27, 14.65, 24.71], [9.14, 10.53, 24.72], [0.05, 0.02, 25.78], [6.91, 12.02, 25.57], [4.54, 0.03, 25.67], [2.24, 11.94, 25.51], [5.48, 8.74, 28.83], [6.66, 11.33, 28.33], [8.36, 7.99, 28.59], [2.02, 11.92, 28.26], [8.91, 13.38, 29.23], [2.07, 9.27, 29.29], [4.45, 13.34, 29.0], [4.81, 3.14, 52.09], [5.92, 7.14, 52.09], [8.81, 2.23, 52.84], [1.91, 6.24, 52.84], [2.38, 1.24, 52.25], [8.35, 5.24, 52.24], [1.38, 3.45, 49.85], [0.12, 15.44, 49.84], [6.93, 4.52, 49.67], [3.79, 0.52, 49.67], [3.88, 5.38, 49.9], [6.84, 1.38, 49.89], [4.72, 3.18, 47.14], [6.0, 7.19, 47.14], [8.42, 2.08, 47.14], [2.32, 6.05, 47.14], [2.18, 1.26, 47.14], [8.55, 5.27, 47.14], [1.41, 3.43, 44.52], [0.11, 15.42, 44.52], [6.93, 4.54, 44.52], [3.8, 0.56, 44.52], [3.94, 5.35, 44.52], [6.8, 1.35, 44.52], [4.72, 3.18, 41.9], [6.0, 7.19, 41.9], [8.42, 2.08, 41.89], [2.32, 6.05, 41.9], [2.18, 1.26, 41.89], [8.55, 5.27, 41.9], [1.41, 3.43, 39.28], [0.11, 15.42, 39.27], [6.93, 4.54, 39.28], [3.8, 0.56, 39.27], [3.94, 5.35, 39.27], [6.8, 1.35, 39.28], [4.72, 3.18, 36.66], [6.0, 7.19, 36.65], [8.42, 2.08, 36.65], [2.32, 6.05, 36.65], [2.18, 1.26, 36.65], [8.55, 5.27, 36.65], [1.32, 3.63, 34.2], [0.06, 15.37, 34.26], [6.84, 4.47, 34.12], [3.8, 0.67, 33.98], [3.9, 5.28, 33.93], [6.82, 1.33, 33.96], [4.94, 3.07, 31.27], [6.35, 7.0, 31.41], [8.81, 2.09, 31.3], [2.31, 6.35, 31.08], [2.45, 1.26, 30.31], [8.74, 5.07, 31.95], [4.81, 11.13, 52.09], [5.92, 15.13, 52.09], [8.81, 10.23, 52.84], [1.91, 14.23, 52.84], [2.38, 9.24, 52.25], [8.35, 13.23, 52.24], [1.38, 11.44, 49.85], [0.12, 7.44, 49.84], [6.93, 12.51, 49.67], [3.79, 8.51, 49.67], [3.88, 13.37, 49.9], [6.84, 9.38, 49.89], [4.72, 11.17, 47.14], [6.0, 15.18, 47.14], [8.42, 10.07, 47.14], [2.32, 14.05, 47.14], [2.18, 9.25, 47.14], [8.55, 13.26, 47.14], [1.41, 11.42, 44.52], [0.11, 7.43, 44.52], [6.93, 12.53, 44.52], [3.8, 8.55, 44.52], [3.94, 13.35, 44.52], [6.8, 9.34, 44.52], [4.72, 11.17, 41.9], [6.0, 15.18, 41.9], [8.42, 10.07, 41.89], [2.32, 14.05, 41.9], [2.18, 9.25, 41.89], [8.55, 13.26, 41.9], [1.41, 11.42, 39.28], [0.11, 7.43, 39.27], [6.93, 12.53, 39.28], [3.8, 8.55, 39.27], [3.94, 13.35, 39.27], [6.8, 9.34, 39.28], [4.72, 11.17, 36.66], [6.0, 15.18, 36.65], [8.42, 10.07, 36.65], [2.32, 14.05, 36.65], [2.18, 9.25, 36.65], [8.55, 13.26, 36.65], [1.35, 11.53, 34.02], [0.17, 7.56, 34.0], [6.74, 12.46, 34.05], [3.94, 8.43, 34.07], [3.84, 13.54, 33.93], [6.85, 9.37, 33.94], [4.56, 10.9, 31.22], [6.12, 15.03, 31.41], [8.47, 10.31, 30.95], [2.26, 14.22, 31.17], [2.01, 9.32, 31.98], [8.65, 13.35, 31.93]], "largest_force_eV_per_A": 0.078}, "notes_on_the_results": {"warnings": ["CdTe's bare levels, and so the dipole, are those of its partly filled plane, and may be far from a real surface's. So may the line-up, where the crystals hardly bond."]}, "run_times": ["structure search with the learned potential PET-MAD and D3 (204 atoms): 487 s on 16 vCPUs (AMD EPYC).", "r²SCAN+rVV10 potentials and edges of a bulk crystal in our DFT code, 2 runs (2 to 12 atoms): 4 to 7 s each on 16 vCPUs (AMD EPYC).", "HSE06 band edges of a bulk crystal in our DFT code, 2 runs (2 to 12 atoms): 9 to 15 s each on 16 vCPUs (AMD EPYC, Intel Xeon).", "r²SCAN+rVV10 relaxation of a slab in our DFT code (204 atoms): 1,532 s on 60 vCPUs (Intel Xeon).", "r²SCAN+rVV10 single point of a slab in our DFT code, 5 runs (96 to 204 atoms): 48 to 831 s each on 16 vCPUs (AMD EPYC).", "r²SCAN+rVV10 relaxation of a slab in our DFT code, 4 runs (96 to 204 atoms): 62 to 2,359 s each on 16 vCPUs (AMD EPYC).", "r²SCAN+rVV10 relaxation of a slab in our DFT code, with no result as it stopped with an error, 2 runs: 1,582 to 2,058 s each on 16 vCPUs (AMD EPYC)."]}